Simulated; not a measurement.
{"material": "amorphous Sb₁₅Ge₉Se₇₆", "family": "chalcogenide glasses", "design": {"Ge": 9, "As": 0, "Sb": 15, "Si": 0, "Ga": 0, "chalcogens": {"Se": 100}}, "nominal_atomic_percent": {"Sb": 15, "Ge": 9, "Se": 76.0}, "method": "One small cell of this glass. Two learned potentials were used, both NEPs fitted to r²SCAN-D3. The second is the first, fitted further with 1,739 structures of Sb with S, Se or Te. The second quenched this cell from the melt, at the density of its own larger glasses. The first's quench, which is also among the runs, only gave the glass's own record its density. r²SCAN-D3 in the DFT code relaxed the atoms without spin, with the volume held, and HSE06 was run on the result. A gap lies between a cell's highest filled and lowest empty levels at Γ. The gap without tail states leaves about four orbitals per hundred atoms out of each band. The formation energy is from the elements' crystals, with no correction. The quench is many orders of magnitude faster than any real melt's, and the glass has no hydrogen or pores, so a deposited film may be denser or lighter. This composition may crystallise or unmix when it is really melted. The potentials' structures are approximate, which can leave the gaps a little too narrow, and the second's haven't been compared with measurements.", "check_against_measurements": "None of these values has been checked against measurements.", "atoms_in_the_cell": {"Ge": 7, "Sb": 12, "Se": 60}, "shows_crystalline_order": false, "formation_energy_ev_per_atom": -0.085, "r2scan_gap_ev": null, "r2scan_gap_without_tail_states_ev": 1.657, "hse06_gap_ev": null, "hse06_gap_without_tail_states_ev": 2.211, "relaxation": {"converged": true, "largest_force_left_ev_per_angstrom": 0.047}, "structure_from_the_learned_potential": {"cubic_cell_side_angstrom": 13.639, "positions_angstrom": {"Ge": [[4.786, 7.822, 5.182], [2.661, 1.686, 9.652], [5.543, 6.259, 12.496], [7.186, 3.494, 5.501], [13.02, 4.133, 8.908], [5.287, 11.247, 12.342], [10.945, 4.824, 2.017]], "Sb": [[4.126, 6.822, 8.873], [4.768, 2.549, 12.838], [2.455, 6.081, 2.962], [11.177, 6.305, 11.72], [9.255, 5.474, 8.634], [12.508, 10.817, 1.371], [11.668, 9.316, 7.928], [1.871, 9.663, 7.788], [0.798, 0.986, 1.589], [6.726, 1.495, 8.158], [13.466, 13.108, 7.16], [2.395, 12.693, 4.28]], "Se": [[7.805, 12.295, 9.98], [6.878, 10.857, 5.325], [0.784, 1.676, 11.124], [5.44, 8.492, 7.335], [5.989, 3.945, 7.476], [10.871, 12.621, 7.516], [10.206, 9.692, 0.572], [10.07, 3.353, 3.659], [10.257, 0.611, 1.32], [4.791, 0.784, 1.462], [13.327, 8.896, 11.761], [1.421, 8.351, 3.716], [6.3, 8.176, 0.111], [5.589, 3.294, 3.747], [13.466, 5.572, 10.714], [10.01, 8.596, 6.045], [12.657, 12.252, 12.818], [9.951, 8.108, 2.258], [11.373, 4.689, 7.302], [12.678, 1.833, 9.57], [12.103, 0.525, 2.743], [10.636, 2.173, 13.232], [0.414, 4.595, 3.626], [4.234, 3.328, 10.252], [0.062, 7.781, 7.494], [9.209, 6.173, 1.063], [11.699, 10.604, 11.507], [8.847, 5.058, 4.787], [1.795, 12.202, 1.771], [9.794, 4.267, 10.843], [5.946, 12.946, 4.847], [7.696, 13.593, 11.936], [10.119, 12.453, 5.295], [3.472, 9.487, 4.009], [3.752, 13.209, 9.757], [7.137, 12.048, 13.607], [6.682, 1.707, 2.402], [6.785, 9.882, 3.206], [0.295, 8.86, 0.385], [6.756, 7.609, 3.862], [3.7, 5.724, 5.212], [6.183, 10.605, 10.218], [1.424, 4.384, 7.678], [3.15, 6.111, 12.608], [0.485, 11.47, 9.083], [10.651, 10.287, 4.52], [0.264, 11.442, 5.194], [2.126, 2.164, 7.377], [2.814, 4.068, 0.117], [12.268, 3.684, 0.366], [10.202, 7.767, 9.647], [4.957, 0.011, 6.903], [6.568, 4.335, 13.412], [2.829, 8.739, 10.054], [3.488, 12.839, 12.095], [8.372, 1.558, 6.155], [12.419, 6.271, 3.184], [1.538, 1.503, 4.023], [4.335, 9.412, 13.55], [6.314, 6.692, 10.299]]}}, "structure_relaxed_by_dft": {"cubic_cell_side_angstrom": 13.639, "positions_angstrom": {"Ge": [[4.3, 7.628, 5.045], [2.96, 1.394, 9.741], [4.93, 5.961, 12.564], [7.241, 3.861, 5.431], [13.303, 4.088, 8.98], [5.351, 10.936, 12.261], [10.576, 5.092, 1.817]], "Sb": [[2.99, 7.285, 9.154], [5.46, 2.153, 12.636], [2.028, 5.789, 2.652], [11.028, 6.19, 11.395], [9.617, 5.0, 8.091], [12.727, 10.198, 1.27], [11.775, 9.444, 8.075], [1.984, 10.563, 7.611], [0.614, 1.191, 1.869], [6.679, 2.109, 8.276], [13.318, 13.6, 6.682], [3.203, 13.307, 3.863]], "Se": [[8.454, 10.811, 10.351], [6.195, 10.838, 6.709], [1.139, 1.736, 11.293], [4.708, 8.07, 7.337], [6.057, 4.49, 7.414], [10.987, 12.369, 7.232], [10.262, 9.832, 0.471], [9.821, 3.542, 3.475], [10.462, 1.058, 1.987], [4.917, 0.449, 1.87], [12.79, 8.973, 11.232], [1.165, 8.179, 3.27], [5.439, 7.665, 0.567], [5.826, 3.498, 3.554], [13.49, 5.746, 10.648], [10.202, 8.664, 6.14], [13.13, 12.075, 13.117], [9.473, 8.401, 2.191], [11.96, 4.478, 7.106], [12.938, 1.884, 9.87], [12.337, 13.549, 3.112], [10.843, 1.897, 13.504], [13.511, 4.725, 3.693], [4.564, 3.057, 10.316], [0.31, 8.58, 7.015], [8.839, 6.469, 0.959], [11.663, 11.07, 11.63], [8.928, 5.431, 4.777], [2.043, 12.654, 1.593], [9.882, 4.002, 10.485], [7.009, 12.984, 6.351], [8.267, 12.698, 11.708], [9.793, 12.146, 5.232], [3.201, 9.305, 3.715], [4.165, 12.991, 9.599], [7.226, 11.665, 13.54], [6.853, 1.585, 2.599], [6.156, 10.297, 4.354], [0.203, 8.468, 13.313], [6.574, 8.003, 4.316], [3.397, 5.483, 4.856], [6.141, 10.326, 10.072], [1.871, 4.222, 8.042], [2.782, 4.92, 12.753], [0.412, 12.245, 8.806], [10.831, 10.171, 4.479], [0.689, 12.022, 4.977], [2.263, 1.963, 7.535], [3.433, 3.017, 0.387], [11.944, 3.984, 0.181], [10.082, 7.421, 9.214], [5.056, 0.73, 6.722], [6.704, 4.421, 12.918], [2.692, 9.682, 10.025], [3.679, 12.638, 11.938], [8.561, 2.114, 6.314], [12.029, 6.497, 3.084], [1.966, 1.969, 3.943], [4.017, 9.377, 13.494], [5.243, 6.75, 10.37]]}}, "notes_on_the_results": {"why_null": "Values of r2scan_gap_ev and hse06_gap_ev that aren't known to be sound are left out."}, "run_times": ["the first learned potential's quench at 0.5 K/ps in LAMMPS, 4 melts to a run, 4 runs (400 atoms): 6,151 to 6,422 s each on 4 vCPUs (AMD EPYC).", "the second learned potential's quench at 0.5 K/ps in LAMMPS, 16 melts to a run: 7,215 s on 16 vCPUs (AMD EPYC).", "the second learned potential's quench of small cells in LAMMPS, 6 cells to a run: 109 s on 8 vCPUs (Intel Xeon).", "r²SCAN-D3 relaxation of the atoms in the DFT code, 6 cells to a run: 321 s on 16 vCPUs (AMD EPYC).", "HSE06 single point, 6 cells to a run: 295 s on 16 vCPUs (Intel Xeon).", "r²SCAN-D3 single point, 6 cells to a run: 85 s on 16 vCPUs (Intel Xeon)."]}